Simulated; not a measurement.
{"material": "Cmcm Al₂TiO₅(010) on Pca2₁ HfO₂(110)", "family": "junctions of semiconductors and insulators", "design": {"substrate": "HfO2 Pca2_1", "film": "Al2TiO5", "fit": 1}, "method": "One abrupt interface between two stoichiometric slabs in vacuum, at 0 K, with the film strained to the substrate. Indices are on the axes of each space group's standard setting. Each crystal was relaxed beforehand in r²SCAN+rVV10 in VASP. The learned potential PET-MAD ranked its faces and endings, and with D3 chose the arrangement, and but for magnetic metals and some other magnets set the film's thinning and inner displacements and each slab's far face, which DFT holds as they are. r²SCAN+rVV10 in our DFT code (PAW, 480 eV, dipole correction) relaxed up to 6 Å on each side of the interface, and the same atoms of each slab alone, for up to three pairs of endings. The values are those of the pair with the highest work of separation less the cost of its two cuts, which is the potential's less what the bare slabs gain in DFT. Band edges are those of the unstrained bulk crystals in HSE06, plus any spin–orbit shift from r²SCAN in VASP, lined up by the atoms' potentials in each slab's middle, and followed to the interface along any field there.", "check_against_measurements": {"summary": "The valence offsets were compared with published measurements on 103 pairs, whatever face was measured, and the conduction offsets on 40, many of them derived from measured gaps. They were 0.91 and 0.93 eV off (root mean square). Half of the valence offsets were within 0.38 eV, but 19 missed by over 1 eV, and the worst by 3.9 eV. Sorted afterwards, those with a face that is said to be made neutral by a partly filled plane, or with a warning of a field, did no better than predicting no change, and those with a gap of over 6 eV were about 1.2 eV off. The work and the dipole are unchecked. About a fifth of the library was added after this comparison: most of its magnets, ordered alloys and semimetals, every crystal of over 24 atoms, and those with Pr, Nd or a noble gas.", "properties": {"valence offset": {"bar": "missed, with a mean error in a change of 0.92 eV, against a bar of 0.35 and 1.76 for predicting no change", "least_change_taken_as_resolved": "0.95 eV"}, "conduction offset": {"bar": "missed, with a mean error in a change of 0.70 eV, against a bar of 0.35 and 1.42 for predicting no change", "least_change_taken_as_resolved": "0.95 eV"}}}, "known_limit": "Our DFT code often warns that a k-mesh, which is shifted off Γ, lacks the crystal's symmetry. For 107 bulk crystals with that warning, the HSE06 gaps were within 0.1 eV of VASP's. Its effect on the slabs is untested.", "warnings": ["Nothing tests how far the two crystals would react in time, or whether this interface could be grown. Other faces, endings or oxygen contents can give very different values."], "caution": "Some of these results are doubtful; see the notes after them.", "substrate": {"formula": "HfO2", "space_group": "Pca2_1", "lattice_lengths_A": [5.223, 5.015, 5.037], "face": "(110)", "cells_in_the_ending": 1, "outer_planes_before_relaxing": "HfO₃, Hf at 0.4 Å, O at 0.9 Å, O at 1.3 Å", "on_the_relaxed_bare_face": "each element's outermost atom lies at a depth of 0.0 Å for O and 0.4 Å for Hf", "hse06_gap_eV": 6.04, "r2scan_rvv10_gap_without_spin_orbit_coupling_eV": 4.95, "spin_orbit_coupling_included": true, "bare_ionisation_energy_eV": 7.11, "bare_electron_affinity_eV": 1.07}, "film": {"formula": "Al2TiO5", "space_group": "Cmcm", "lattice_lengths_A": [3.59, 9.327, 9.641], "face": "(010)", "cells_in_the_ending": 1, "outer_planes_before_relaxing": "O₂, Al₂ at 0.9 Å, TiO₂ at 1.3 Å, O₂ at 1.9 Å", "on_the_relaxed_bare_face": "each element's outermost atom lies at a depth of 0.0 Å for O, 1.0 Å for Al and 1.1 Å for Ti", "note": "The lattice lengths are the unstrained crystal's, and the bare levels the strained film's.", "hse06_gap_eV": 4.72, "r2scan_rvv10_gap_without_spin_orbit_coupling_eV": 3.43, "spin_orbit_coupling_included": false, "bare_ionisation_energy_eV": 8.93, "bare_electron_affinity_eV": 4.21}, "fit": "2 cells of Al₂TiO₅(010) on 2 of HfO₂(110), with [100] along [1-10], in 72.9 Å² and 248 atoms; the film is strained by +4.5% and +0.8% in the plane and −1.3% along its normal", "values": {"valence_offset_eV": 0.17, "conduction_offset_eV": -1.15, "work_of_separation_J_per_m2": 1.91, "shortest_distance_across_A": 1.74, "interface_dipole_eV": 2.0, "alignment": "straddling (type I), with the lower conduction edge in Al₂TiO₅ and the higher valence edge in Al₂TiO₅"}, "standard_errors": {}, "definitions": {"valence_offset_eV": "The film's valence edge less the substrate's.", "conduction_offset_eV": "The film's conduction edge less the substrate's.", "work_of_separation_J_per_m2": "The energy to part the interface into two relaxed slabs, with the film still strained.", "shortest_distance_across_A": "The shortest distance between an atom of the substrate and one of the film.", "interface_dipole_eV": "How far joining raises the film's levels against the substrate's, from where a common vacuum level puts them."}, "search": ["the learned potential PET-MAD, with D3's dispersion, relaxed 32 placings of 2 pairs of endings, and has a work of separation of 1.96 J/m² for this one", "HfO₂ ends, before relaxing and in one cell of its face, in HfO₃, Hf at 0.4 Å, O at 0.9 Å, O at 1.3 Å", "Al₂TiO₅ ends, before relaxing and in one cell of its face, in O₂, Al₂ at 0.9 Å, TiO₂ at 1.3 Å, O₂ at 1.9 Å"], "other_endings": ["in the same DFT with HfO₂ ending in O, Hf₂O at 0.6 Å, O₂ at 0.9 Å, HfO₃ at 2.4 Å, which ranks 0.44 J/m² behind: valence offset −0.68 eV, conduction offset −2.00 eV, dipole +1.08 eV and work of separation 1.61 J/m², with a bare ionisation energy of 7.17 eV for HfO₂ and Al–O nearest across (its joined cell's furthest atom, of O, moved 1.63 Å; less sure, for a rearranged joined cell and the start of a reaction or of mixing)"], "bonding": "shortest distance across 1.74 Å (Al–O, the film's atom first); contacts within 1.17 times their covalent radii and 0.7 Å of both atoms' shortest: Al–O 4.1 per nm² at 1.74–1.79 Å, O–Hf 5.5 per nm² at 2.11–2.17 Å", "structure": {"cell_A": [[0.0, 7.24, 0.0], [-10.074, 0.0, 0.0], [0.0, 0.0, 50.4]], "symbols": "O O O Hf Hf O O Hf Hf O O O O O O Hf Hf O O Hf Hf O O O O O O Hf Hf O O Hf Hf O O O O O O Hf Hf O O Hf Hf O O O O O O Hf Hf O O Hf Hf O O O O O O Hf Hf O O Hf Hf O O O O O O Hf Hf O O Hf Hf O O O O O O Hf Hf O O Hf Hf O O O O O O Hf Hf O O Hf Hf O O O O O O Hf Hf O O Hf Hf O O O O O Al Al Ti O O O O O O Ti Al Al O O O O Al Al Ti O O O O O O Ti Al Al O O O O Al Al Ti O O O O O O Ti Al Al O O O O Al Al Ti O O O O O O Ti Al Al O O O O Al Al Ti O O O O O O Ti Al Al O O O O Al Al Ti O O O O O O Ti Al Al O O O O Al Al Ti O O O O O O Ti Al Al O O O O Al Al Ti O O O O O O Ti Al Al O O", "substrate_atoms": 120, "positions_from_the_learned_potential_A": [[-3.82, 3.31, 7.27], [-1.64, 0.47, 7.3], [-1.22, 3.24, 7.44], [-5.0, 4.9, 7.71], [-5.1, 1.58, 7.75], [-4.19, 6.81, 7.79], [-1.77, 5.32, 8.6], [-2.51, 3.36, 9.02], [-2.5, 7.16, 9.04], [-3.76, 1.67, 9.37], [-4.29, 4.51, 9.47], [-1.22, 1.63, 9.48], [-3.78, 6.79, 10.85], [-1.81, 3.94, 10.89], [-1.26, 6.7, 10.99], [-5.02, 1.24, 11.16], [-5.06, 5.04, 11.31], [-4.33, 3.07, 11.75], [-1.82, 1.58, 12.2], [-2.52, 6.87, 12.71], [-2.52, 3.38, 12.83], [-3.78, 5.2, 12.98], [-4.34, 0.69, 13.05], [-1.26, 5.09, 13.09], [-3.78, 3.04, 14.49], [-1.82, 0.19, 14.53], [-1.26, 2.92, 14.6], [-5.03, 4.74, 14.75], [-5.03, 1.25, 14.88], [-4.34, 6.54, 15.38], [-1.82, 5.05, 15.82], [-2.52, 3.11, 16.32], [-2.52, 6.85, 16.45], [-3.78, 1.43, 16.6], [-4.34, 4.16, 16.67], [-1.26, 1.32, 16.71], [-3.78, 6.51, 18.11], [-1.82, 3.67, 18.15], [-1.26, 6.39, 18.22], [-5.03, 0.98, 18.37], [-5.03, 4.72, 18.49], [-4.34, 2.77, 19.0], [-1.82, 1.28, 19.42], [-2.52, 6.6, 19.92], [-2.55, 3.08, 20.11], [-3.8, 4.95, 20.2], [-4.26, 0.44, 20.34], [-1.27, 4.79, 20.28], [-3.85, 2.94, 21.82], [-1.61, 7.07, 21.78], [-1.22, 2.52, 21.73], [-5.22, 4.48, 21.97], [-5.02, 0.96, 22.2], [-4.43, 6.1, 22.8], [-1.77, 4.67, 22.95], [-2.48, 2.84, 23.59], [-2.52, 6.44, 23.49], [-3.42, 1.04, 23.49], [-3.81, 3.62, 24.72], [-1.43, 6.75, 24.98], [-8.86, 3.31, 7.27], [-6.67, 0.47, 7.3], [-6.25, 3.24, 7.44], [-10.04, 4.9, 7.71], [-0.06, 1.58, 7.75], [-9.23, 6.81, 7.79], [-6.81, 5.32, 8.6], [-7.55, 3.36, 9.02], [-7.53, 7.16, 9.04], [-8.8, 1.67, 9.37], [-9.32, 4.51, 9.47], [-6.26, 1.63, 9.48], [-8.82, 6.79, 10.85], [-6.85, 3.94, 10.89], [-6.3, 6.7, 10.99], [-10.05, 1.24, 11.16], [-0.02, 5.04, 11.31], [-9.37, 3.07, 11.75], [-6.86, 1.58, 12.2], [-7.55, 6.87, 12.71], [-7.55, 3.38, 12.83], [-8.81, 5.2, 12.98], [-9.38, 0.69, 13.05], [-6.29, 5.09, 13.09], [-8.81, 3.04, 14.49], [-6.86, 0.19, 14.53], [-6.29, 2.92, 14.6], [-10.07, 4.74, 14.75], [-10.07, 1.25, 14.88], [-9.38, 6.54, 15.38], [-6.86, 5.05, 15.82], [-7.55, 3.11, 16.32], [-7.55, 6.85, 16.45], [-8.81, 1.43, 16.6], [-9.38, 4.16, 16.67], [-6.29, 1.32, 16.71], [-8.81, 6.51, 18.11], [-6.86, 3.67, 18.15], [-6.29, 6.39, 18.22], [-10.07, 0.98, 18.37], [-10.07, 4.72, 18.49], [-9.38, 2.77, 19.03], [-6.82, 1.29, 19.46], [-7.52, 6.59, 19.96], [-7.59, 3.05, 20.12], [-8.82, 4.94, 20.17], [-9.25, 0.5, 20.35], [-6.33, 4.74, 20.31], [-8.8, 2.97, 21.94], [-6.74, 6.95, 21.78], [-6.32, 2.59, 21.84], [-0.04, 4.51, 21.89], [-9.94, 0.99, 22.13], [-9.28, 6.12, 22.71], [-6.81, 4.66, 23.33], [-7.34, 2.7, 23.86], [-7.5, 6.61, 23.83], [-8.65, 1.12, 23.64], [-0.9, 2.61, 24.62], [-6.18, 1.02, 23.88], [-3.91, 6.64, 43.13], [-0.99, 6.64, 43.13], [-9.62, 6.64, 42.1], [-5.36, 6.64, 42.09], [-2.45, 3.02, 42.13], [-5.67, 4.83, 41.91], [-9.3, 4.83, 41.91], [-7.48, 3.02, 41.38], [-2.45, 4.83, 41.21], [-4.34, 6.64, 40.58], [-0.56, 6.64, 40.59], [-7.49, 4.83, 40.59], [-0.58, 4.83, 40.24], [-4.32, 4.83, 40.24], [-6.12, 4.83, 39.37], [-8.85, 4.83, 39.37], [-3.79, 4.83, 38.52], [-1.11, 4.83, 38.52], [-9.48, 4.83, 37.64], [-5.49, 4.83, 37.63], [-2.45, 4.83, 37.28], [-5.63, 3.02, 37.21], [-9.34, 3.02, 37.21], [-7.48, 4.83, 36.73], [-2.45, 3.02, 36.56], [-4.3, 4.83, 36.07], [-0.6, 4.83, 36.07], [-7.49, 3.02, 36.0], [-0.46, 3.02, 35.65], [-4.44, 3.02, 35.65], [-6.14, 2.99, 34.73], [-8.83, 3.05, 34.73], [-3.79, 6.67, 33.95], [-1.11, 6.61, 33.95], [-9.48, 6.64, 33.03], [-5.49, 6.64, 33.03], [-2.45, 3.02, 32.68], [-5.63, 4.83, 32.61], [-9.34, 4.83, 32.61], [-7.48, 3.02, 32.12], [-2.45, 4.83, 31.95], [-4.3, 6.64, 31.47], [-0.6, 6.64, 31.47], [-7.49, 4.83, 31.4], [-0.46, 4.83, 31.05], [-4.44, 4.83, 31.04], [-6.13, 4.81, 30.16], [-8.84, 4.83, 30.14], [-3.8, 4.85, 29.34], [-1.11, 4.74, 29.34], [-9.55, 4.77, 28.44], [-5.49, 4.84, 28.46], [-2.46, 4.81, 28.07], [-5.57, 3.03, 27.99], [-9.2, 3.03, 27.99], [-7.38, 4.82, 27.69], [-2.22, 6.64, 27.52], [-4.33, 4.98, 26.88], [-0.57, 4.7, 26.81], [-7.4, 3.04, 26.97], [-0.18, 2.96, 26.18], [-4.43, 3.11, 26.32], [-6.17, 3.01, 25.59], [-8.57, 3.17, 25.49], [-3.91, 3.02, 43.13], [-0.99, 3.02, 43.13], [-9.62, 3.02, 42.1], [-5.36, 3.02, 42.09], [-2.45, 6.64, 42.13], [-5.67, 1.21, 41.91], [-9.3, 1.21, 41.91], [-7.48, 6.64, 41.38], [-2.45, 1.21, 41.21], [-4.34, 3.02, 40.58], [-0.56, 3.02, 40.59], [-7.49, 1.21, 40.59], [-0.58, 1.21, 40.24], [-4.32, 1.21, 40.24], [-6.12, 1.21, 39.37], [-8.85, 1.21, 39.37], [-3.79, 1.21, 38.52], [-1.11, 1.21, 38.52], [-9.48, 1.21, 37.64], [-5.49, 1.21, 37.63], [-2.45, 1.21, 37.28], [-5.63, 6.64, 37.21], [-9.34, 6.64, 37.21], [-7.48, 1.21, 36.73], [-2.45, 6.64, 36.56], [-4.3, 1.21, 36.07], [-0.6, 1.21, 36.07], [-7.49, 6.64, 36.0], [-0.46, 6.64, 35.65], [-4.44, 6.64, 35.65], [-6.14, 6.61, 34.73], [-8.83, 6.67, 34.73], [-3.79, 3.05, 33.95], [-1.11, 2.99, 33.95], [-9.48, 3.02, 33.03], [-5.49, 3.02, 33.03], [-2.45, 6.64, 32.68], [-5.63, 1.21, 32.61], [-9.34, 1.21, 32.61], [-7.48, 6.64, 32.12], [-2.45, 1.21, 31.95], [-4.3, 3.02, 31.47], [-0.6, 3.02, 31.47], [-7.49, 1.21, 31.4], [-0.46, 1.21, 31.05], [-4.44, 1.21, 31.04], [-6.14, 1.26, 30.14], [-8.83, 1.19, 30.14], [-3.8, 1.19, 29.31], [-1.09, 1.29, 29.34], [-9.48, 1.23, 28.42], [-5.47, 1.25, 28.44], [-2.42, 1.22, 28.07], [-5.72, 6.69, 28.1], [-9.36, 6.59, 28.02], [-7.49, 1.2, 27.56], [-2.72, 3.01, 27.35], [-4.34, 1.13, 26.72], [-0.47, 1.26, 26.88], [-7.58, 6.59, 26.98], [-0.45, 6.62, 26.42], [-4.8, 6.66, 26.52], [-6.29, 6.42, 25.59], [-8.77, 6.48, 25.57]], "relaxed_positions_A": [[-3.82, 3.31, 7.27], [-1.64, 0.47, 7.3], [-1.22, 3.24, 7.44], [-5.0, 4.9, 7.71], [-5.1, 1.58, 7.75], [-4.19, 6.81, 7.79], [-1.77, 5.32, 8.6], [-2.51, 3.36, 9.02], [-2.5, 7.16, 9.04], [-3.76, 1.67, 9.37], [-4.29, 4.51, 9.47], [-1.22, 1.63, 9.48], [-3.78, 6.79, 10.85], [-1.81, 3.94, 10.89], [-1.26, 6.7, 10.99], [-5.02, 1.24, 11.16], [-5.06, 5.04, 11.31], [-4.33, 3.07, 11.75], [-1.82, 1.58, 12.2], [-2.52, 6.87, 12.71], [-2.52, 3.38, 12.83], [-3.78, 5.2, 12.98], [-4.34, 0.69, 13.05], [-1.26, 5.09, 13.09], [-3.78, 3.04, 14.49], [-1.82, 0.19, 14.53], [-1.26, 2.92, 14.6], [-5.03, 4.74, 14.75], [-5.03, 1.25, 14.88], [-4.34, 6.54, 15.38], [-1.82, 5.05, 15.82], [-2.52, 3.11, 16.32], [-2.52, 6.85, 16.45], [-3.78, 1.43, 16.6], [-4.34, 4.16, 16.67], [-1.26, 1.32, 16.71], [-3.78, 6.51, 18.11], [-1.82, 3.67, 18.15], [-1.26, 6.39, 18.22], [-5.03, 0.98, 18.37], [-5.03, 4.72, 18.49], [-4.35, 2.77, 19.01], [-1.83, 1.27, 19.4], [-2.51, 6.6, 19.92], [-2.55, 3.07, 20.11], [-3.8, 4.96, 20.2], [-4.27, 0.42, 20.34], [-1.27, 4.79, 20.28], [-3.85, 2.94, 21.81], [-1.61, 7.06, 21.77], [-1.22, 2.51, 21.71], [-5.22, 4.48, 21.96], [-5.02, 0.96, 22.19], [-4.44, 6.09, 22.82], [-1.79, 4.67, 22.9], [-2.49, 2.85, 23.58], [-2.53, 6.43, 23.47], [-3.4, 1.04, 23.46], [-3.81, 3.62, 24.72], [-1.45, 6.72, 24.98], [-8.86, 3.31, 7.27], [-6.67, 0.47, 7.3], [-6.25, 3.24, 7.44], [-10.04, 4.9, 7.71], [-0.06, 1.58, 7.75], [-9.23, 6.81, 7.79], [-6.81, 5.32, 8.6], [-7.55, 3.36, 9.02], [-7.53, 7.16, 9.04], [-8.8, 1.67, 9.37], [-9.32, 4.51, 9.47], [-6.26, 1.63, 9.48], [-8.82, 6.79, 10.85], [-6.85, 3.94, 10.89], [-6.3, 6.7, 10.99], [-10.05, 1.24, 11.16], [-0.02, 5.04, 11.31], [-9.37, 3.07, 11.75], [-6.86, 1.58, 12.2], [-7.55, 6.87, 12.71], [-7.55, 3.38, 12.83], [-8.81, 5.2, 12.98], [-9.38, 0.69, 13.05], [-6.29, 5.09, 13.09], [-8.81, 3.04, 14.49], [-6.86, 0.19, 14.53], [-6.29, 2.92, 14.6], [-10.07, 4.74, 14.75], [-10.07, 1.25, 14.88], [-9.38, 6.54, 15.38], [-6.86, 5.05, 15.82], [-7.55, 3.11, 16.32], [-7.55, 6.85, 16.45], [-8.81, 1.43, 16.6], [-9.38, 4.16, 16.67], [-6.29, 1.32, 16.71], [-8.81, 6.51, 18.11], [-6.86, 3.67, 18.15], [-6.29, 6.39, 18.22], [-10.07, 0.98, 18.37], [-10.07, 4.72, 18.49], [-9.39, 2.77, 19.04], [-6.83, 1.28, 19.45], [-7.52, 6.58, 19.96], [-7.59, 3.05, 20.12], [-8.83, 4.94, 20.17], [-9.25, 0.49, 20.35], [-6.33, 4.74, 20.31], [-8.8, 2.96, 21.94], [-6.74, 6.95, 21.77], [-6.31, 2.6, 21.83], [-0.04, 4.51, 21.89], [-9.94, 0.99, 22.14], [-9.28, 6.11, 22.71], [-6.82, 4.66, 23.32], [-7.33, 2.69, 23.85], [-7.49, 6.61, 23.82], [-8.64, 1.11, 23.64], [-0.89, 2.62, 24.61], [-6.16, 1.03, 23.88], [-3.92, 6.64, 43.13], [-1.0, 6.64, 43.13], [-9.62, 6.64, 42.1], [-5.36, 6.63, 42.09], [-2.46, 3.02, 42.13], [-5.68, 4.82, 41.91], [-9.3, 4.83, 41.91], [-7.49, 3.02, 41.39], [-2.45, 4.83, 41.21], [-4.34, 6.64, 40.58], [-0.57, 6.64, 40.59], [-7.49, 4.83, 40.6], [-0.59, 4.83, 40.24], [-4.33, 4.83, 40.24], [-6.13, 4.83, 39.37], [-8.86, 4.83, 39.37], [-3.79, 4.82, 38.52], [-1.12, 4.83, 38.53], [-9.49, 4.83, 37.64], [-5.5, 4.83, 37.64], [-2.46, 4.82, 37.29], [-5.64, 3.02, 37.21], [-9.34, 3.02, 37.21], [-7.49, 4.83, 36.73], [-2.45, 3.02, 36.56], [-4.31, 4.83, 36.07], [-0.6, 4.82, 36.08], [-7.49, 3.02, 36.0], [-0.46, 3.01, 35.65], [-4.45, 3.02, 35.65], [-6.15, 2.98, 34.73], [-8.83, 3.05, 34.74], [-3.8, 6.67, 33.95], [-1.11, 6.61, 33.95], [-9.49, 6.64, 33.03], [-5.5, 6.64, 33.03], [-2.46, 3.01, 32.68], [-5.64, 4.83, 32.61], [-9.34, 4.83, 32.61], [-7.49, 3.02, 32.12], [-2.45, 4.82, 31.96], [-4.31, 6.64, 31.47], [-0.6, 6.63, 31.47], [-7.49, 4.83, 31.4], [-0.46, 4.82, 31.05], [-4.45, 4.83, 31.05], [-6.14, 4.81, 30.16], [-8.84, 4.82, 30.14], [-3.81, 4.85, 29.34], [-1.12, 4.74, 29.34], [-9.56, 4.76, 28.44], [-5.49, 4.84, 28.47], [-2.46, 4.81, 28.06], [-5.57, 3.02, 27.98], [-9.21, 3.02, 27.99], [-7.38, 4.82, 27.68], [-2.24, 6.64, 27.53], [-4.33, 4.98, 26.89], [-0.58, 4.7, 26.82], [-7.4, 3.04, 26.97], [-0.18, 2.96, 26.17], [-4.44, 3.11, 26.31], [-6.17, 3.0, 25.58], [-8.57, 3.16, 25.49], [-3.92, 3.02, 43.13], [-1.0, 3.02, 43.13], [-9.62, 3.02, 42.1], [-5.36, 3.01, 42.09], [-2.46, 6.64, 42.13], [-5.68, 1.2, 41.91], [-9.3, 1.21, 41.91], [-7.49, 6.64, 41.39], [-2.45, 1.21, 41.21], [-4.34, 3.02, 40.58], [-0.57, 3.02, 40.59], [-7.49, 1.21, 40.6], [-0.59, 1.21, 40.24], [-4.33, 1.2, 40.24], [-6.13, 1.21, 39.37], [-8.86, 1.21, 39.37], [-3.79, 1.2, 38.52], [-1.12, 1.21, 38.53], [-9.49, 1.21, 37.64], [-5.5, 1.21, 37.64], [-2.46, 1.2, 37.29], [-5.64, 6.64, 37.21], [-9.34, 6.64, 37.21], [-7.49, 1.21, 36.73], [-2.45, 6.64, 36.56], [-4.31, 1.21, 36.07], [-0.6, 1.2, 36.08], [-7.49, 6.64, 36.0], [-0.46, 6.63, 35.65], [-4.45, 6.64, 35.65], [-6.15, 6.61, 34.73], [-8.83, 6.67, 34.74], [-3.8, 3.05, 33.95], [-1.11, 2.99, 33.95], [-9.49, 3.02, 33.03], [-5.5, 3.02, 33.03], [-2.46, 6.63, 32.68], [-5.64, 1.21, 32.61], [-9.34, 1.21, 32.61], [-7.49, 6.64, 32.12], [-2.45, 1.2, 31.96], [-4.31, 3.02, 31.47], [-0.6, 3.01, 31.47], [-7.49, 1.21, 31.4], [-0.46, 1.2, 31.05], [-4.45, 1.21, 31.05], [-6.14, 1.26, 30.14], [-8.83, 1.18, 30.13], [-3.8, 1.19, 29.32], [-1.09, 1.29, 29.34], [-9.48, 1.23, 28.42], [-5.46, 1.24, 28.45], [-2.42, 1.22, 28.06], [-5.72, 6.69, 28.1], [-9.36, 6.58, 28.01], [-7.51, 1.19, 27.57], [-2.72, 3.01, 27.34], [-4.34, 1.12, 26.73], [-0.47, 1.25, 26.87], [-7.59, 6.59, 26.99], [-0.45, 6.61, 26.4], [-4.81, 6.66, 26.52], [-6.3, 6.43, 25.59], [-8.77, 6.47, 25.57]], "largest_force_eV_per_A": 0.026}, "notes_on_the_results": {"warnings": ["The joined cell has rearranged, moving an atom of O in HfO₂ by 2.1 Å, and another search could end elsewhere.", "The crystals have begun to react or mix, and the values include that. These atoms have lost at least half of their shortest bonds to their own crystal, and are bonded to the other: 3 O of HfO₂ (from Hf to Al)."]}, "run_times": ["structure search with the learned potential PET-MAD and D3 (248 atoms): 943 s on 16 vCPUs (Intel Xeon).", "r²SCAN+rVV10 potentials and edges of a bulk crystal in our DFT code, 2 runs (12 to 16 atoms): 7 to 10 s each on 16 vCPUs (AMD EPYC, Intel Xeon).", "HSE06 band edges of a bulk crystal in our DFT code, 2 runs (12 to 16 atoms): 11 s each on 16 vCPUs (AMD EPYC).", "r²SCAN+rVV10 relaxation of a slab in our DFT code, 5 runs (120 to 248 atoms): 118 to 1,871 s each on 16 vCPUs (Intel Xeon).", "r²SCAN+rVV10 single point of a slab in our DFT code, 5 runs (120 to 248 atoms): 67 to 931 s each on 16 vCPUs (AMD EPYC, Intel Xeon)."]}